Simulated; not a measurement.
{"material": "Pmmn Cu₃Sn(001) on P-3m1 SrZn₂P₂(10-11)", "family": "metals on semiconductors and insulators", "design": {"substrate": "SrZn2P2", "film": "Cu3Sn", "fit": 1}, "method": "One abrupt interface between two stoichiometric slabs in vacuum, at 0 K, with the film strained to the substrate. Indices are on the axes of each space group's standard setting. Each crystal was relaxed beforehand in r²SCAN+rVV10 in VASP. The learned potential PET-MAD ranked its faces and endings, and with D3 chose the arrangement, and but for magnetic metals and some other magnets set the film's thinning and inner displacements and each slab's far face, which DFT holds as they are. r²SCAN+rVV10 in our DFT code (PAW, 480 eV, dipole correction) relaxed up to 6 Å on each side of the interface, and the same atoms of each slab alone, for up to three pairs of endings. The values are those of the pair with the highest work of separation less the cost of its two cuts, which is the potential's less what the bare slabs gain in DFT. Band edges are those of the unstrained bulk crystals in HSE06, plus any spin–orbit shift from r²SCAN in VASP, lined up by the atoms' potentials in each slab's middle, and followed to the interface along any field there.", "check_against_measurements": {"summary": "The barriers were compared with published measurements on 249 pairs, whatever face was measured and with a pair's two barriers related by its measured gap, and were 0.45 eV off for electrons and 0.53 for holes (root mean square), with the largest misses on wide gaps. Their differences between two substrates under one metal beat predicting none, though for electrons only narrowly without the gaps of over 5 eV, but those between two metals on one substrate didn't: they were 0.44 eV off against 0.38, though 70% of those measured at 0.2 eV or more had the right sign. The works were compared with those of 62 pairs, mostly from liquid drops on ceramics or glass and then raised by 28% (the median by which the solid metals' calculated surface energies exceed their liquids' measured surface tensions), and were 0.76 J/m² too high on average, most of all on nitrides, SiC and diamond, and their differences were worse than predicting none (1.04 against 0.54 J/m²). The dipole is unchecked. Where two metals' barriers were calculated to differ by 0.65 eV or more, the measured difference was typically a third of that, so a ranking of metals is the calculation's, and may not hold in real contacts. The 25 electron barriers that were calculated at 0.6 eV or less, with 1.5 eV or more for holes, were 0.5 eV too low on average. About a fifth of the library was added after this comparison: most of its magnets, ordered alloys and semimetals, every crystal of over 24 atoms, and those with Pr, Nd or a noble gas. Eleven electron barriers with those metals, seven of them Cr's, were then 0.77 eV off, or 0.43 without Cr on BN, which was 2.2 eV too low. Three more were stopped unfinished.", "properties": {"electron barrier": {"bar": "missed, with an error in a change of substrate of 0.63 eV, against a bar of 0.40 and 1.31 for predicting no change", "least_change_taken_as_resolved": "0.65 eV"}, "hole barrier": {"bar": "missed, with an error in a change of substrate of 0.80 eV, against a bar of 0.40 and 1.71 for predicting no change", "least_change_taken_as_resolved": "0.8 eV"}}, "failed": {"a barrier's change between two metals on one substrate": "an error of 0.44 eV, against a bar of 0.40 and 0.38 for predicting no change", "work of separation": "an error in a change of 1.04 J/m², against a bar of 0.45 and 0.54 for predicting no change"}}, "known_limit": "Against measurements of liquid metals on crystals with a gap, this method's works of separation did worse than predicting no change. They are those of ideal, clean faces, and can be many times the measured ones, above all on diamond, SiC and nitrides.", "warnings": ["Nothing tests how far the two crystals would react in time, or whether this interface could be grown. Other faces, endings or oxygen contents can give very different values."], "substrate": {"formula": "SrZn2P2", "space_group": "P-3m1", "lattice_lengths_A": [4.068, 4.068, 7.079], "face": "(10-11)", "cells_in_the_ending": 1, "outer_planes_before_relaxing": "Zn, SrP at 0.8 Å, P at 1.1 Å, Zn at 1.9 Å", "on_the_relaxed_bare_face": "each element's outermost atom lies at a depth of 0.0 Å for Zn, 0.1 Å for P and 0.3 Å for Sr", "hse06_gap_eV": 1.45, "r2scan_rvv10_gap_without_spin_orbit_coupling_eV": 1.05, "spin_orbit_coupling_included": true, "bare_ionisation_energy_eV": 3.99, "bare_electron_affinity_eV": 2.54}, "film": {"formula": "Cu3Sn", "space_group": "Pmmn", "lattice_lengths_A": [4.282, 5.459, 4.757], "face": "(001)", "cells_in_the_ending": 1, "outer_planes_before_relaxing": "CuSn, Cu₂ at 0.9 Å, Cu₂ at 2.4 Å", "on_the_relaxed_bare_face": "each element's outermost atom lies at a depth of 0.0 Å for Sn and 0.5 Å for Cu", "note": "The lattice lengths are the unstrained crystal's, and the bare levels the strained film's.", "bare_work_function_eV": 4.55}, "fit": "3 cells of Cu₃Sn(001) on 2 of SrZn₂P₂(10-11), with [100] along [1-210], in 64.3 Å² and 142 atoms; the film is strained by −3.4% and −5.0% in the plane and +5.6% along its normal", "values": {"electron_barrier_eV": 1.14, "hole_barrier_eV": 0.3, "work_of_separation_J_per_m2": 0.72, "shortest_distance_across_A": 2.49, "interface_dipole_eV": 0.86}, "standard_errors": {}, "definitions": {"electron_barrier_eV": "The substrate's conduction edge less the Fermi level.", "hole_barrier_eV": "The Fermi level less the substrate's valence edge.", "work_of_separation_J_per_m2": "The energy to part the interface into two relaxed slabs, with the film still strained.", "shortest_distance_across_A": "The shortest distance between an atom of the substrate and one of the film.", "interface_dipole_eV": "How far joining raises the film's levels against the substrate's, from where a common vacuum level puts them."}, "search": ["the learned potential PET-MAD, with D3's dispersion, relaxed 32 placings, and has a work of separation of 0.97 J/m² for this one", "SrZn₂P₂ ends, before relaxing and in one cell of its face, in Zn, SrP at 0.8 Å, P at 1.1 Å, Zn at 1.9 Å", "Cu₃Sn ends, before relaxing and in one cell of its face, in CuSn, Cu₂ at 0.9 Å, Cu₂ at 2.4 Å"], "other_endings": [], "bonding": "shortest distance across 2.49 Å (Cu–P, the film's atom first); contacts within 1.17 times their covalent radii and 0.7 Å of both atoms' shortest: Cu–P 3.1 per nm² at 2.49–2.50 Å, Cu–Zn 6.2 per nm² at 2.63–2.83 Å, Sn–Zn 1.6 per nm² at 2.68 Å, Cu–Sr 4.7 per nm² at 3.18–3.81 Å, Sn–Sr 4.7 per nm² at 3.33–3.50 Å", "structure": {"cell_A": [[4.068, 0.0, 0.0], [0.0, 15.815, 0.0], [0.0, 0.0, 50.4]], "symbols": "Zn P Sr P Zn Zn P Sr P Zn Zn P Sr P Zn Zn P Sr P Zn Zn P Sr P Zn Zn P Sr P Zn Zn P Sr P Zn Zn P Sr P Zn Zn P Sr P Zn Zn P Sr P Zn Zn P Sr P Zn Zn P Sr P Zn Zn P Sr P Zn Zn P Sr P Zn Sn Cu Cu Cu Cu Cu Cu Sn Sn Cu Cu Cu Cu Cu Cu Sn Sn Cu Cu Cu Cu Cu Cu Sn Sn Cu Cu Cu Cu Cu Cu Sn Sn Cu Cu Cu Cu Cu Cu Sn Sn Cu Cu Cu Cu Cu Cu Sn Sn Cu Cu Cu Cu Cu Cu Sn Sn Cu Cu Cu Cu Cu Cu Sn Sn Cu Cu Cu Cu Cu Cu Sn", "substrate_atoms": 70, "positions_from_the_learned_potential_A": [[4.07, 2.96, 7.42], [2.03, 4.12, 7.61], [4.06, 6.36, 7.76], [4.06, 0.69, 7.97], [2.03, 1.74, 8.85], [2.03, 4.53, 10.04], [4.07, 5.69, 10.76], [4.06, 0.04, 10.98], [2.03, 2.31, 11.19], [0.0, 3.45, 11.9], [4.07, 6.15, 13.18], [2.03, 7.27, 13.93], [2.03, 1.63, 14.11], [4.07, 3.9, 14.3], [2.03, 5.02, 15.05], [2.03, 7.72, 16.33], [2.03, 0.93, 17.09], [0.0, 3.2, 17.27], [2.03, 5.47, 17.45], [0.0, 6.59, 18.2], [2.03, 1.38, 19.49], [0.0, 2.5, 20.24], [2.03, 4.77, 20.42], [4.07, 7.04, 20.6], [0.0, 0.25, 21.36], [0.01, 2.94, 22.63], [2.06, 4.07, 23.35], [0.02, 6.34, 23.6], [4.05, 0.71, 23.8], [2.01, 1.86, 24.49], [2.08, 4.56, 25.74], [0.09, 5.63, 26.56], [3.96, 0.08, 26.88], [1.93, 2.38, 26.88], [3.92, 3.45, 27.71], [2.03, 10.87, 7.42], [4.07, 12.03, 7.61], [2.03, 14.27, 7.76], [2.03, 8.6, 7.97], [4.07, 9.64, 8.85], [0.0, 12.44, 10.04], [2.03, 13.6, 10.76], [2.03, 7.95, 10.98], [4.07, 10.22, 11.19], [2.03, 11.36, 11.9], [2.03, 14.05, 13.18], [0.0, 15.17, 13.93], [0.0, 9.54, 14.11], [2.03, 11.81, 14.3], [0.0, 12.93, 15.05], [4.07, 15.62, 16.33], [0.0, 8.84, 17.09], [2.03, 11.11, 17.27], [4.07, 13.38, 17.45], [2.03, 14.5, 18.2], [4.07, 9.29, 19.49], [2.03, 10.41, 20.24], [0.0, 12.68, 20.42], [2.03, 14.95, 20.6], [2.03, 8.16, 21.36], [2.04, 10.86, 22.64], [4.06, 12.02, 23.34], [2.01, 14.27, 23.61], [2.06, 8.59, 23.74], [0.03, 9.72, 24.37], [4.06, 12.52, 25.7], [1.97, 13.61, 26.62], [2.14, 7.94, 26.9], [0.09, 10.18, 26.64], [2.13, 11.33, 27.13], [3.74, 7.92, 42.98], [3.75, 5.29, 42.55], [1.71, 4.0, 41.9], [1.71, 6.58, 41.9], [3.75, 3.94, 40.41], [3.75, 6.64, 40.4], [1.71, 7.93, 39.74], [1.71, 5.29, 39.37], [3.75, 7.93, 37.93], [3.74, 5.29, 37.61], [1.71, 4.0, 36.91], [1.71, 6.59, 36.91], [3.75, 3.95, 35.41], [3.75, 6.63, 35.4], [1.71, 7.92, 34.73], [1.71, 5.27, 34.39], [3.73, 7.92, 32.98], [3.74, 5.25, 32.55], [1.7, 3.99, 31.75], [1.69, 6.54, 32.01], [3.74, 4.01, 30.28], [3.7, 6.68, 30.48], [1.66, 7.96, 29.98], [1.66, 5.44, 29.32], [3.74, 2.65, 42.98], [3.75, 0.02, 42.55], [1.71, 14.55, 41.9], [1.71, 1.3, 41.9], [3.75, 14.48, 40.41], [3.75, 1.37, 40.4], [1.71, 2.65, 39.74], [1.71, 0.02, 39.37], [3.75, 2.66, 37.93], [3.74, 0.02, 37.61], [1.71, 14.54, 36.91], [1.71, 1.32, 36.91], [3.75, 14.5, 35.41], [3.75, 1.36, 35.4], [1.71, 2.64, 34.71], [1.72, 0.02, 34.34], [3.77, 2.68, 32.94], [3.76, 0.04, 32.41], [1.74, 14.5, 31.85], [1.74, 1.37, 31.9], [3.81, 14.41, 30.31], [3.8, 1.54, 30.38], [1.76, 2.74, 29.3], [1.78, 0.05, 29.6], [3.74, 13.2, 42.98], [3.75, 10.56, 42.55], [1.71, 9.27, 41.9], [1.71, 11.85, 41.9], [3.75, 9.21, 40.41], [3.75, 11.91, 40.4], [1.71, 13.2, 39.74], [1.71, 10.56, 39.37], [3.75, 13.2, 37.93], [3.74, 10.56, 37.61], [1.71, 9.27, 36.91], [1.71, 11.86, 36.91], [3.75, 9.22, 35.41], [3.75, 11.9, 35.4], [1.72, 13.21, 34.74], [1.71, 10.58, 34.43], [3.76, 13.27, 32.98], [3.73, 10.64, 32.63], [1.69, 9.32, 32.08], [1.71, 11.94, 31.93], [3.69, 9.21, 30.55], [3.72, 12.0, 30.45], [1.81, 13.22, 29.07], [1.64, 10.57, 29.61]], "relaxed_positions_A": [[4.07, 2.96, 7.42], [2.03, 4.12, 7.61], [4.06, 6.36, 7.76], [4.06, 0.69, 7.97], [2.03, 1.74, 8.85], [2.03, 4.53, 10.04], [4.07, 5.69, 10.76], [4.06, 0.04, 10.98], [2.03, 2.31, 11.19], [0.0, 3.45, 11.9], [4.07, 6.15, 13.18], [2.03, 7.27, 13.93], [2.03, 1.63, 14.11], [4.07, 3.9, 14.3], [2.03, 5.02, 15.05], [2.03, 7.72, 16.33], [2.03, 0.93, 17.09], [0.0, 3.2, 17.27], [2.03, 5.47, 17.45], [0.0, 6.59, 18.2], [2.03, 1.38, 19.49], [0.0, 2.5, 20.24], [2.03, 4.77, 20.42], [4.07, 7.04, 20.6], [0.0, 0.25, 21.36], [0.01, 2.94, 22.62], [2.05, 4.06, 23.35], [0.02, 6.33, 23.59], [4.03, 0.71, 23.81], [1.99, 1.85, 24.47], [2.05, 4.54, 25.72], [0.06, 5.63, 26.57], [3.96, 0.08, 26.89], [1.92, 2.36, 26.91], [3.92, 3.43, 27.7], [2.03, 10.87, 7.42], [4.07, 12.03, 7.61], [2.03, 14.27, 7.76], [2.03, 8.6, 7.97], [4.07, 9.64, 8.85], [0.0, 12.44, 10.04], [2.03, 13.6, 10.76], [2.03, 7.95, 10.98], [4.07, 10.22, 11.19], [2.03, 11.36, 11.9], [2.03, 14.05, 13.18], [0.0, 15.17, 13.93], [0.0, 9.54, 14.11], [2.03, 11.81, 14.3], [0.0, 12.93, 15.05], [4.07, 15.62, 16.33], [0.0, 8.84, 17.09], [2.03, 11.11, 17.27], [4.07, 13.38, 17.45], [2.03, 14.5, 18.2], [4.07, 9.29, 19.49], [2.03, 10.41, 20.24], [0.0, 12.68, 20.42], [2.03, 14.95, 20.6], [2.03, 8.16, 21.36], [2.02, 10.87, 22.63], [4.05, 12.03, 23.35], [2.01, 14.28, 23.61], [2.05, 8.59, 23.72], [0.01, 9.72, 24.34], [4.04, 12.53, 25.72], [1.96, 13.6, 26.67], [2.08, 7.95, 26.83], [0.03, 10.18, 26.66], [2.07, 11.3, 27.07], [3.76, 7.94, 43.1], [3.76, 5.31, 42.67], [1.73, 4.02, 42.02], [1.73, 6.59, 42.02], [3.76, 3.95, 40.53], [3.76, 6.66, 40.53], [1.73, 7.94, 39.87], [1.72, 5.31, 39.49], [3.76, 7.94, 38.06], [3.76, 5.31, 37.74], [1.73, 4.01, 37.03], [1.73, 6.61, 37.03], [3.76, 3.97, 35.53], [3.76, 6.65, 35.53], [1.73, 7.94, 34.87], [1.72, 5.29, 34.44], [3.75, 7.92, 33.08], [3.75, 5.24, 32.55], [1.73, 3.98, 31.74], [1.71, 6.56, 32.03], [3.76, 4.05, 30.28], [3.73, 6.7, 30.55], [1.69, 7.99, 29.99], [1.68, 5.5, 29.29], [3.76, 2.67, 43.1], [3.76, 0.03, 42.67], [1.73, 14.56, 42.02], [1.73, 1.32, 42.02], [3.76, 14.5, 40.53], [3.76, 1.39, 40.53], [1.73, 2.67, 39.87], [1.72, 0.04, 39.49], [3.76, 2.67, 38.06], [3.76, 0.04, 37.74], [1.73, 14.56, 37.03], [1.73, 1.33, 37.03], [3.76, 14.51, 35.53], [3.76, 1.38, 35.53], [1.73, 2.66, 34.87], [1.73, 0.05, 34.38], [3.78, 2.68, 33.04], [3.79, 0.05, 32.43], [1.76, 14.48, 31.86], [1.76, 1.42, 31.89], [3.82, 14.42, 30.33], [3.81, 1.58, 30.38], [1.77, 2.77, 29.37], [1.8, 0.07, 29.62], [3.76, 13.21, 43.1], [3.76, 10.58, 42.67], [1.73, 9.29, 42.02], [1.73, 11.86, 42.02], [3.76, 9.23, 40.53], [3.76, 11.93, 40.53], [1.73, 13.21, 39.87], [1.72, 10.58, 39.49], [3.76, 13.22, 38.06], [3.76, 10.58, 37.74], [1.73, 9.28, 37.03], [1.73, 11.88, 37.03], [3.76, 9.24, 35.53], [3.76, 11.92, 35.53], [1.73, 13.23, 34.87], [1.72, 10.59, 34.5], [3.77, 13.27, 33.06], [3.75, 10.64, 32.68], [1.71, 9.31, 32.11], [1.72, 11.93, 31.97], [3.73, 9.23, 30.61], [3.75, 12.01, 30.5], [1.82, 13.23, 29.13], [1.69, 10.56, 29.62]], "largest_force_eV_per_A": 0.018}, "run_times": ["structure search with the learned potential PET-MAD and D3 (142 atoms): 340 s on 16 vCPUs (AMD EPYC).", "r²SCAN+rVV10 potentials and edges of a bulk crystal in our DFT code (5 atoms): 5 s on 16 vCPUs (AMD EPYC).", "HSE06 band edges of a bulk crystal in our DFT code (5 atoms): 10 s on 16 vCPUs (Intel Xeon).", "r²SCAN+rVV10 relaxation of a slab in our DFT code, 3 runs (70 to 142 atoms): 91 to 753 s each on 16 vCPUs (AMD EPYC, Intel Xeon).", "r²SCAN+rVV10 single point of a slab in our DFT code, 3 runs (70 to 142 atoms): 52 to 357 s each on 16 vCPUs (AMD EPYC)."]}